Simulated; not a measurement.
{"formula": "V3S", "space_group": "P4_2/nbc", "property": "Bader charges", "method": {"name": "r²SCAN, with Bader's analysis of the density", "program": "our DFT code", "known_error": "In our tests on over 100 crystals, our DFT code's and VASP's mean charges of an element differed by 0.01 e in the median, and by about 0.3 e at most, in perchlorates, where our DFT code's match a calculation with all the electrons."}, "notes": ["Sites are numbered by element in the order of the structure's list, and are given only where an element's atoms differ by 0.05 e or more.", "A Bader charge is not an oxidation state: in a salt it's usually smaller, and in an alloy it also counts how the atoms share the space.", "Our own script averages the atoms' charges, and gives any maximum of the density on a bond between two like atoms of a non-metal or metalloid to those atoms.", "Electrons between the atoms, as in an electride, count as an atom's unless the density has a maximum there."], "structure": {"origin_choice": 2, "cell": {"a": 9.274, "c": 4.626}, "sites": [["V", "8h", 0.6027, 0.25, 0], ["V", "8j", 0.047, 0.047, 0.25], ["V", "8j", 0.6603, 0.6603, 0.25], ["S", "8i", 0.5409, 0.25, 0.5]], "relaxed_in": "r²SCAN", "starting_structure": "a guess, made by putting other elements into another crystal's structure, and relaxing or resizing it with learned potentials"}, "values": {"mean_charges_e": {"V": 0.57, "S": -1.7}, "charges_of_unlike_sites_e": {"V1": 0.74, "V2": 0.47, "V3": 0.49}, "mean_basin_volumes_Å3": {"V": 11.3, "S": 16.0}}, "ground_state": {"method": "r²SCAN", "program": "our DFT code", "energy_above_hull_meV_per_atom": 32, "magnetic_order": "none"}, "notes_on_the_results": {"notes": ["The remaining notes are on the crystal's structure and ground state.", "The crystal's relaxation began in space group P4_2/n with 32 atoms in the primitive cell, and ended within 0.03 Å of the higher symmetry of space group P4_2/nbc."]}, "run_times": {"this_property": ["Our DFT code, r²SCAN single point with Bader charges (32 atoms, 216 k-points): 63 s on 16 vCPUs (Intel Xeon)."]}}